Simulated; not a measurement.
{"formula": "FrRbVS3", "space_group": "C2/m", "property": "orbital make-up of the electronic states", "method": {"name": "r²SCAN+rVV10, with Löwdin's projections of the states", "program": "our DFT code", "known_error": "In our tests on 61 crystals, our DFT code and VASP agreed within 0.05 eV on a centre and 1 point on a share nine times in ten, but another choice of orbitals often changes a share by 10 to 60% of itself, and typically moves a centre by 0.1 eV, or by 0.3 for an early metal's d and 0.7 for a metal's p."}, "notes": ["Our DFT code projects the states on free atoms' orbitals, made orthogonal by Löwdin's method, and our own script averages over energy, so counts and shares are approximate.", "A shell's centre is the mean energy of the middle 80% of its filled states, over all its element's atoms, and its marks are the means around their 10% and 90% points. Its count includes its share of the bonds, so a formally empty shell has one too.", "Energies are from the valence-band top, and states are counted down to −17 eV. A shell may have gaps between its marks, so its centre is a mean and needn't be a level. Weight in a distant band can pull a mark far out, and the centre too.", "The shares of the highest filled and the lowest empty state are means over any states that are degenerate with them. Those within 0.3 eV can differ, since a flatter band nearby can outweigh that state.", "The rest of the states lies in shells that aren't named, such as most elements' outer s, or in no orbital, as between the atoms. Most metals' empty p shells aren't projected on, so their neighbours' counts and shares take in part of that weight.", "These states are calculated without spin–orbit coupling, which would split Rb 4p.", "The remaining notes are on the crystal's structure and ground state.", "Nearly all the compounds of Fr from which the hull is built are copies of like elements' compounds, so a missing competing phase is likelier than usual."], "caution": "The crystal's structure or ground state is in some doubt; see the notes after the results.", "values": {"filled_shells": {"Rb 4p": {"electrons_per_atom": 6.0, "centre_eV": -11.17, "lower_mark_eV": -11.4, "upper_mark_eV": -11.1}, "V 3d": {"electrons_per_atom": 3.8, "centre_eV": -2.67, "lower_mark_eV": null, "upper_mark_eV": -0.1}, "S 3p": {"electrons_per_atom": 4.8, "centre_eV": -2.79, "lower_mark_eV": -4.0, "upper_mark_eV": -1.5}}, "shares_within_0.3_eV_of_the_valence_band_top_percent": {"V 3d": 81, "S 3p": 11, "the rest": 8}, "shares_within_0.3_eV_of_the_conduction_band_bottom_percent": {"V 3d": 73, "S 3p": 21, "the rest": 6}, "shares_of_the_highest_filled_state_percent": {"V 3d": 81, "S 3p": 11, "the rest": 8}, "shares_of_the_lowest_empty_state_percent": {"V 3d": 71, "S 3p": 21, "the rest": 8}}, "structure": {"cell": {"a": 13.677, "b": 7.113, "c": 9.94, "beta": 127.9}, "sites": [["Fr", "4i", 0.2069, 0, 0.8194], ["Rb", "4i", 0.4207, 0, 0.6514], ["V", "4i", 0.1088, 0, 0.1681], ["S", "4g", 0, 0.2456, 0], ["S", "4i", 0.1132, 0, 0.3871], ["S", "4i", 0.2928, 0, 0.2402]], "relaxed_in": "r²SCAN+rVV10", "starting_structure": "a guess, made by putting other elements into another crystal's structure, with its cell estimated from like compounds, by learned potentials and a fit to DFT's volumes"}, "ground_state": {"method": "r²SCAN+rVV10", "program": "our DFT code", "energy_above_hull_meV_per_atom": 0, "magnetic_order": "none"}, "notes_on_the_results": {"notes": ["Part of V 3d lies far down, among the s bands, which pull its lower mark down to −5.8 eV, so that isn't given as a value.", "The highest energy at which Rb 4p holds most of the states is −11.03 eV, and the next band begins 3.15 eV above that.", "The remaining notes are on the crystal's structure and ground state.", "The crystal's relaxation began in space group P-1 with 12 atoms in the primitive cell, and ended within 0.03 Å of the higher symmetry of space group C2/m.", "At its size, the gap in r²SCAN+rVV10 is typically 20 to 40% too narrow, by our tests, and can be under half the real one."]}, "run_times": {"this_property": ["Our DFT code, r²SCAN+rVV10 single point with density of states (12 atoms, 100 k-points, 560-point k-mesh for the density of states): 1.7 min on 16 vCPUs (Intel Xeon)."]}}